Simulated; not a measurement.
{"property": "nucleation of a metal on a surface: a small cluster, flat against heaped", "metal": "Mo", "atoms": 5, "substrate": "bare θ-TaN(0001), ending in Ta", "series": ["Mo clusters on bare θ-TaN(0001), ending in Ta, by the number of atoms", "Clusters of 5 atoms on bare θ-TaN(0001), ending in Ta, by the metal", "Clusters of 5 Mo atoms, by the substrate"], "slab": "The slab was cut from the bulk crystal, with 7 atomic layers, and Ta outermost on both sides. The lowest 3 are held at the bulk's places. Its cell has 84 atoms. θ-TaN has the structure of WC, and isn't the usual hexagonal phase, ε. Barrier films are mostly cubic or amorphous.", "method": "Plane-wave PAW DFT, with a dipole correction, a 3×3 k-mesh and 0.15 eV of Gaussian smearing, from which the energies are extrapolated to none. PBEsol (cutoff 510 eV) chose the structures. r²SCAN+rVV10 (510 eV) and RPBE (510 eV) relaxed those again wherever they give a value, with no wider search. All are on r²SCAN+rVV10's lattice. In the DFT code each final energy had a search for lower electronic states with collinear spins, which doesn't try every magnetic order. There is no spin–orbit, zero-point or thermal term, and no vibrations were calculated. The free atom is in each method's lowest state, which needn't be the real atom's.", "search": "The learned potentials PET-MAD-S v1.6.0 and PET-OMat-S v1.0.0 (with D3) and a third one relaxed 470 random, grown and altered starts, and any that split or came within 4.3 Å of its periodic image was dropped. PBEsol at 450 eV on a 2×2 k-mesh shifted off Γ began to relax 22 of their low structures, and went on with 8, of which 4 had the full settings. A potential also chose some of the relaxations' steps, but every structure here ends on DFT's own forces (at most 0.06 eV/Å, or 0.08 in the other relaxed methods).", "definitions": "A cluster is heaped if an atom sits on top of others, or stands over 1.2 Å above one and clearly further from the slab, so an upright one counts. Any other is called flat, and can be tilted, puckered or even three-dimensional. Either may be a saddle. One under which a bond of the slab has parted counts apart, as reacted. Reactions, alloying and defects weren't searched for. But for their difference, the energies are of the lower of flat and heaped, and a positive binding is a gain.", "known_errors": "This method missed our own marks against measurements. In r²SCAN+rVV10, dimers' binding on metals had a median error of 47% (0.09 eV; always guessing the measured median gives 34%), too strong in 6 of 14, with the right sign in 10 of 11 changes over 0.1 eV. Lone atoms' binding, nearly all on metals, had a median error of 26% (0.53 eV; always guessing the measured median gives 15%), too strong in 21 of 26, with the right sign in 48 of 62 changes over 0.1 eV. Whether the flat cluster of six is the lower gave the observed wetting in 50 of 59 pairs, and wrongly said 'wets' in 9 and 'does not wet' in 0, while guessing that metals alone are wetted gets 50. No nitride, silica or passivated face was among these. A search of twice the effort from another seed, on 25 random pairs of this sort, ended over 0.1 eV lower for 8 of 129 structures and as much higher for 1 (by at most 1.2 eV, or 11% of that one's binding against free atoms). It found 6 forms that the first hadn't, and missed 3. With a denser mesh (and a metal one layer thicker) or a wider sheet, the binding per atom of 12 clusters of four against free atoms moved by at most 0.09 eV (2%). Heaped less flat moved by at most 0.11 eV (10% of its mean size), but for one case whose new search missed the lowest heap, by 2.0 eV.", "doubts": ["Some of these results are doubtful; see the notes after them."], "energies_eV": {"heaped less flat, for the whole cluster (positive if flat is lower)": {"PBEsol": 1.36, "r²SCAN+rVV10": 1.43, "RPBE": 1.17}, "binding per atom, against lone adatoms": {"PBEsol": 0.54, "r²SCAN+rVV10": 0.38, "RPBE": 0.35}, "binding of the last atom, against a lone adatom": {"PBEsol": 0.44, "r²SCAN+rVV10": 0.19, "RPBE": 0.14}, "energy per atom over the bulk metal": {"PBEsol": 0.68, "r²SCAN+rVV10": 0.63, "RPBE": 0.54}, "binding per atom, against free atoms": {"PBEsol": 6.44, "r²SCAN+rVV10": 5.36, "RPBE": 5.11}, "binding against two clusters, of 3 and 2 atoms": {"PBEsol": 0.52, "r²SCAN+rVV10": 0.21, "RPBE": 0.11}}, "agreement_on_the_sign": {"heaped less flat, for the whole cluster (positive if flat is lower)": "all 3 methods agree", "binding per atom, against lone adatoms": "all 3 methods agree"}, "structures_in_PBEsol": {"surface_cell_ang": [[10.15, 0.0], [-5.07, 8.79]], "flat": {"shape": "planar", "raised_atoms": 0, "distances_between_neighbours_ang": [2.37, 2.43, 2.46, 2.62, 2.63, 3.02, 3.14], "each_atom's_nearest_in_the_slab_ang": ["Ta 2.63, Ta 2.64, Ta 2.94", "Ta 2.53, Ta 2.65, Ta 2.80", "Ta 2.60, Ta 2.63", "Ta 2.62, Ta 2.64", "Ta 2.62, Ta 2.64"], "heights_over_the_clean_slab's_highest_atom_but_H_ang": [2.16, 2.06, 2.15, 2.13, 2.13], "largest_move_of_a_slab_atom_but_H_ang": 0.1, "bader_charge_e": -1.43, "atoms'_Hirshfeld_moments_muB": [0.0, 0.0, 0.0, 0.0, 0.0], "moment_of_the_cell_muB": 0.0, "work_function_eV": 3.65, "binding_within_the_cluster_lifted_off_and_frozen_eV": 12.62, "binding_of_that_frozen_cluster_to_the_slab_eV": 19.57, "distance_to_its_periodic_image_ang": 5.1, "atoms_from_its_middle_ang": ["Mo -1.65 -0.65 0.03", "Mo -1.57 2.49 -0.07", "Mo 2.40 -0.63 0.03", "Mo 0.27 0.90 0.00", "Mo 0.55 -2.11 0.00"], "nearest_slab_atoms_ang": ["Ta -2.21 3.80 -2.13", "Ta 2.87 -2.08 -2.07", "Ta 0.33 2.41 -2.13", "Ta 0.32 -0.63 -2.15", "Ta 2.86 0.87 -2.08", "Ta -2.15 -2.12 -2.09", "Ta -2.15 0.86 -2.07", "Ta 0.33 -3.60 -2.17"]}, "heaped": {"shape": "three-dimensional", "raised_atoms": 1, "distances_between_neighbours_ang": [2.28, 2.31, 2.41, 2.6, 2.61, 2.88, 2.93, 2.94], "each_atom's_nearest_in_the_slab_ang": ["Ta 2.54, Ta 2.64", "Ta 2.55, Ta 2.78", "Ta 2.57, Ta 2.71, Ta 2.91", "Ta 2.58, Ta 2.65", "Ta 3.65"], "heights_over_the_clean_slab's_highest_atom_but_H_ang": [2.1, 2.19, 2.11, 2.13, 3.53], "largest_move_of_a_slab_atom_but_H_ang": 0.1, "bader_charge_e": -0.87, "atoms'_Hirshfeld_moments_muB": [0.0, 0.0, 0.0, 0.0, 0.0], "moment_of_the_cell_muB": 0.0, "work_function_eV": 3.71, "binding_within_the_cluster_lifted_off_and_frozen_eV": 14.04, "binding_of_that_frozen_cluster_to_the_slab_eV": 16.79, "distance_to_its_periodic_image_ang": 6.4, "atoms_from_its_middle_ang": ["Mo -1.73 0.80 -0.31", "Mo 0.38 1.94 -0.22", "Mo 1.90 -0.57 -0.31", "Mo -0.71 -1.89 -0.28", "Mo 0.16 -0.27 1.12"], "nearest_slab_atoms_ang": ["Ta -1.82 2.18 -2.44", "Ta 0.63 0.62 -2.39", "Ta 3.28 -0.79 -2.47", "Ta 0.76 -2.28 -2.37", "Ta -1.86 -0.81 -2.41", "Ta 0.72 3.60 -2.42", "Ta -1.81 -3.75 -2.40", "Ta -4.36 0.69 -2.41"]}}, "lone_adatom": {"binding_against_the_free_atom_eV": {"PBEsol": 5.9, "r²SCAN+rVV10": 4.98, "RPBE": 4.76}, "in_PBEsol": {"each_atom's_nearest_in_the_slab_ang": ["Ta 2.55, Ta 2.55, Ta 2.56"], "heights_over_the_clean_slab's_highest_atom_but_H_ang": [1.88], "largest_move_of_a_slab_atom_but_H_ang": 0.05, "bader_charge_e": -0.44, "atoms'_Hirshfeld_moments_muB": [0.0], "moment_of_the_cell_muB": 0.0, "work_function_eV": 4.5}}, "free_atom's_unpaired_electrons": {"PBEsol": 6.0, "r²SCAN+rVV10": 6.0, "RPBE": 6.0}, "bulk_metal_cohesive_energy_eV": {"PBEsol": 7.12, "r²SCAN+rVV10": 5.99, "RPBE": 5.65}, "clean_slab_in_PBEsol": {"work_function_eV": 5.13}, "other_runs": "Those of the lone adatom, the clean slab and the other references are in this pair's record of two atoms, and each smaller cluster's in its own.", "notes_on_the_results": {"doubts": ["The program questioned the state or energy of the heaped cluster in r²SCAN+rVV10 (unconfirmed_state) and the clean slab in r²SCAN+rVV10 (lower_energy_magnetic_state, unconfirmed_state).", "The clean slab is magnetic in r²SCAN+rVV10, which may be an artefact, and the energies there include whatever of that magnetism the metal quenches."]}, "run_times": ["relaxations with a learned potential, and not DFT, 5 runs (89 atoms): 1 to 23 s each on one shared H100.", "search for a cluster's structures on the learned potential PET-MAD-S v1.6.0 (89 atoms): 691 s on 8 vCPUs (AMD EPYC).", "search for a cluster's structures on the learned potential PET-OMat-S v1.0.0 (89 atoms): 563 s on 8 vCPUs (AMD EPYC).", "PBEsol points of a first look at a cluster, in the DFT code, 11 runs (89 atoms): 258 to 374 s each on 8 vCPUs (AMD EPYC).", "PBEsol points of a first look at a cluster (first steps chosen on PET-MAD-S v1.6.0, corrected to them), in the DFT code, 5 runs (89 atoms): 345 to 385 s each on 8 vCPUs (AMD EPYC).", "PBEsol points of a first look at a cluster (first steps chosen on PET-OMat-S v1.0.0, corrected to them), in the DFT code, 6 runs (89 atoms): 287 to 399 s each on 8 vCPUs (AMD EPYC, Intel Xeon).", "PBEsol points that relax a cluster (first steps chosen on PET-OMat-S v1.0.0, corrected to them), in the DFT code, 2 runs (89 atoms): 213 to 241 s each on 8 vCPUs (AMD EPYC, Intel Xeon).", "PBEsol points that relax a cluster (first steps chosen on PET-MAD-S v1.6.0, corrected to them), in the DFT code, 2 runs (89 atoms): 165 to 237 s each on 8 vCPUs (AMD EPYC).", "PBEsol points that relax a cluster, in the DFT code (89 atoms): 165 s on 8 vCPUs (AMD EPYC).", "PBEsol points that relax a cluster, with the search for lower states (first steps chosen on PET-OMat-S v1.0.0, corrected to them), in the DFT code (89 atoms): 717 s on 16 vCPUs (AMD EPYC).", "PBEsol points that relax a cluster, with the search for lower states (first steps chosen on PET-MAD-S v1.6.0, corrected to them), in the DFT code, 2 runs (89 atoms): 1,084 to 1,155 s each on 16 vCPUs (AMD EPYC).", "PBEsol points that relax a cluster, with the search for lower states, in the DFT code (89 atoms): 703 s on 16 vCPUs (AMD EPYC).", "r²SCAN+rVV10 points that relax a cluster, with the search for lower states (first steps chosen on PET-OMat-S v1.0.0, corrected to them), in the DFT code (89 atoms): 4,712 s on 16 vCPUs (AMD EPYC).", "RPBE points that relax a cluster, with the search for lower states (first steps chosen on PET-OMat-S v1.0.0, corrected to them), in the DFT code (89 atoms): 1,146 s on 16 vCPUs (AMD EPYC).", "PBEsol single points of a cluster lifted off its slab, with the search for lower states, in the DFT code, 2 runs (5 atoms): 77 to 81 s each on 8 vCPUs (AMD EPYC).", "r²SCAN+rVV10 points that relax a cluster, with the search for lower states, in the DFT code (89 atoms): 6,072 s on 16 vCPUs (AMD EPYC).", "RPBE points that relax a cluster, with the search for lower states, in the DFT code (89 atoms): 800 s on 16 vCPUs (AMD EPYC)."]}